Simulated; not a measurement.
{"series": "Adsorption of the hydrides of Si, P, S and Cl on fluorinated bixbyite Y₂O₃(111), with 3.1 bridging F per nm², beyond DFT", "what_changes": "the element", "about": "These values are gathered from the members' own records, and the series may have further members that aren't given here. A pair of members is compared in the methods that have both. The methods disagree on it if two put it in opposite orders, each by more than any stated margin, and it's otherwise too close to tell if one is within that margin. Signs are counted likewise. A percentage is null where the mean size is within the margin. Agreement between methods doesn't show that they're right.", "quantities": [{"quantity": "adsorption energy, in eV", "methods_and_checks": ["Plane-wave PAW DFT, with one adsorbate in a periodic slab's cell. A learned potential proposed the poses, r²SCAN+rVV10 relaxed the best, and the other functionals took its lowest structure, which they relaxed again on metals and left as it was elsewhere, so another form may be lower in them. Each value is for the lowest structure found in which the adsorbate stays whole, counted from the clean slab and the free adsorbate, and is negative for binding. A member that reacted in every start, or in effect in its lowest structure, is missing. Reactions weren't searched for and no barrier was calculated, so a member with no remark on a lower product may be only metastable too. Members can also differ in their cell, as each one's coverage shows, and unlike surfaces in their slab's thickness and in how fully they're ended. The methods beyond DFT are single points on r²SCAN+rVV10's structures. The RPA takes the whole slab and PBEsol's orbitals, and rSE adds renormalised single excitations. A CCSD(T)-corrected value is RPA+rSE's on the slab, or failing that r²SCAN+rVV10's, plus CCSD(T)'s difference from it on a capped cluster."], "members": [{"member": "SiH4", "note": "0.5 per nm²; Si bonded to the surface's O at 1.80 Å; in r²SCAN+rVV10 its class is unchecked against measurements; in RPA+rSE its class is unchecked against measurements", "RPA+rSE": -0.58, "RPA": -0.43, "r²SCAN+rVV10": -0.67, "rev-vdW-DF2": -0.41, "RPBE-D3": -0.18, "HSE06-D3": -0.79, "ωB97M-V": -0.64}, {"member": "H2S", "note": "0.5 per nm²; S bonded to the surface's Y at 3.02 Å, hydrogen-bonded; the search also met a lower product of a reaction, at -1.90 eV in r²SCAN+rVV10; in r²SCAN+rVV10 its class is unchecked against measurements; in RPA+rSE its class is unchecked against measurements", "RPA+rSE": -0.65, "RPA": -0.56, "r²SCAN+rVV10": -0.69, "rev-vdW-DF2": -0.63, "RPBE-D3": -0.64, "HSE06-D3": -0.8, "ωB97M-V": -0.65}, {"member": "HCl", "note": "0.5 per nm²; Cl partly bonded to the surface's Y at 3.35 Å; the search also met a lower product of a reaction, at -2.74 eV in r²SCAN+rVV10; in r²SCAN+rVV10 its class is unchecked against measurements; in RPA+rSE its class is unchecked against measurements", "RPA+rSE": -0.37, "RPA": -0.26, "r²SCAN+rVV10": -0.38, "rev-vdW-DF2": -0.31, "RPBE-D3": -0.22, "HSE06-D3": -0.39, "ωB97M-V": -0.37}], "agreement": {"margin": 0.05, "all methods": {"on_each_member's_sign": {"agree": 3, "disagree": 0}, "on_each_pair's_order": {"agree": 1, "disagree": 0, "too_close_to_tell": 2}}, "RPA against RPA+rSE": {"on_each_member's_sign": {"agree": 3, "disagree": 0}, "on_each_pair's_order": {"agree": 3, "disagree": 0}, "mean_difference": 0.117, "mean_absolute_difference_as_percent_of_the_mean_size": 21.9, "mean_absolute_difference_in_changes_between_members_as_percent_of_their_mean_size": 21.4}, "r²SCAN+rVV10 against RPA+rSE": {"on_each_member's_sign": {"agree": 3, "disagree": 0}, "on_each_pair's_order": {"agree": 2, "disagree": 0, "too_close_to_tell": 1}, "mean_difference": -0.0467, "mean_absolute_difference_as_percent_of_the_mean_size": 8.8, "mean_absolute_difference_in_changes_between_members_as_percent_of_their_mean_size": 28.6}, "rev-vdW-DF2 against RPA+rSE": {"on_each_member's_sign": {"agree": 3, "disagree": 0}, "on_each_pair's_order": {"agree": 3, "disagree": 0}, "mean_difference": 0.0833, "mean_absolute_difference_as_percent_of_the_mean_size": 15.6, "mean_absolute_difference_in_changes_between_members_as_percent_of_their_mean_size": 53.6}, "RPBE-D3 against RPA+rSE": {"on_each_member's_sign": {"agree": 3, "disagree": 0}, "on_each_pair's_order": {"agree": 2, "disagree": 0, "too_close_to_tell": 1}, "mean_difference": 0.187, "mean_absolute_difference_as_percent_of_the_mean_size": 35.0, "mean_absolute_difference_in_changes_between_members_as_percent_of_their_mean_size": 139.3}, "HSE06-D3 against RPA+rSE": {"on_each_member's_sign": {"agree": 3, "disagree": 0}, "on_each_pair's_order": {"agree": 2, "disagree": 0, "too_close_to_tell": 1}, "mean_difference": -0.127, "mean_absolute_difference_as_percent_of_the_mean_size": 23.8, "mean_absolute_difference_in_changes_between_members_as_percent_of_their_mean_size": 67.9}, "ωB97M-V against RPA+rSE": {"on_each_member's_sign": {"agree": 3, "disagree": 0}, "on_each_pair's_order": {"agree": 2, "disagree": 0, "too_close_to_tell": 1}, "mean_difference": -0.02, "mean_absolute_difference_as_percent_of_the_mean_size": 3.8, "mean_absolute_difference_in_changes_between_members_as_percent_of_their_mean_size": 21.4}}}]}